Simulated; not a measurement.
{"formula": "Ti3Ru4In", "space_group": "R-3m", "property": "plasma frequency and Fermi velocity", "method": {"name": "r²SCAN", "program": "The DFT code and BoltzTraP2 26.3.1", "known_error": "In our tests on 28 metals, its plasma frequencies missed the measured ones by 13% in the median and were mostly too high, most of all in the magnets Fe and FeSn, at 1.7 and 2.6 times the measured."}, "notes": ["BoltzTraP2 interpolated the bands from 169 irreducible k-points. The sums over the Fermi surface are at 300 K, without spin–orbit coupling. The plasma frequency is Drude's, unscreened. All electrons are taken to have one mean free path λ, which isn't calculated. Correlations that make electrons heavier are left out."], "structure": {"cell": {"a": 4.389, "c": 21.412}, "sites": [["Ti", "3a", 0, 0, 0], ["Ti", "6c", 0, 0, 0.2486], ["Ru", "6c", 0, 0, 0.119], ["Ru", "6c", 0, 0, 0.3715], ["In", "3b", 0, 0, 0.5]], "relaxed_in": "r²SCAN", "starting_structure": "a guess, made by putting other elements into another crystal's structure, and relaxing or resizing it with learned potentials"}, "values": {"plasma_frequency_eV": 3.74, "rms_fermi_velocity_1e5_m_per_s": 3.58, "resistivity_times_mean_free_path_1e-16_ohm_m2": 14.3, "lowest_plasma_frequency_eV": 3.69, "highest_plasma_frequency_eV": 3.84, "resistivity_times_mean_free_path_along_best_axis_1e-16_ohm_m2": 13.3, "resistivity_times_mean_free_path_along_worst_axis_1e-16_ohm_m2": 14.9}, "ground_state": {"method": "r²SCAN", "program": "dft", "energy_above_hull_meV_per_atom": 9, "magnetic_order": "none"}, "notes_on_the_results": {"notes": ["The plasma frequency is 3.69 eV in the ab plane and 3.84 along c, with a root mean square of 3.74. On their own k-mesh, these sums have 0.62 states per eV and atom at the Fermi level.", "The resistivity times λ is 14.9 × 10⁻¹⁶ Ω m² in the ab plane and 13.3 along c, with a harmonic mean of 14.3."]}, "run_times": {"this_property": ["r²SCAN single point with band energies, 2 runs (8 atoms, 392 k-points): 15 s (bands at 88 k-points) and 20 s (bands at 169 k-points) on 4 vCPUs (AMD EPYC).", "r²SCAN single point with band energies (8 atoms, 392 k-points, bands at 320 k-points): 10 s on 16 vCPUs (AMD EPYC).", "BoltzTraP2, band interpolation and Boltzmann transport, 2 runs (8 atoms, 3 bands): 3 s (88 irreducible k-points) and 4 s (169 irreducible k-points) on 4 vCPUs (AMD EPYC).", "Together these used 5.5 vCPU-minutes."]}}